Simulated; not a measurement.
{"material": "Pbam Ti₉Se₂(100) on F-43m BN(110)", "family": "metals on semiconductors and insulators", "design": {"substrate": "BN F-43m", "film": "Ti9Se2", "fit": 1}, "method": "One abrupt interface between two stoichiometric slabs in vacuum, at 0 K, with the film strained to the substrate. Indices are on the axes of each space group's standard setting. Each crystal was relaxed beforehand in r²SCAN+rVV10 in VASP. The learned potential PET-MAD ranked its faces and endings, and with D3 chose the arrangement, and but for magnetic metals and some other magnets set the film's thinning and inner displacements and each slab's far face, which DFT holds as they are. r²SCAN+rVV10 in our DFT code (PAW, 480 eV, dipole correction) relaxed up to 6 Å on each side of the interface, and the same atoms of each slab alone, for up to three pairs of endings. The values are those of the pair with the highest work of separation less the cost of its two cuts, which is the potential's less what the bare slabs gain in DFT. Band edges are those of the unstrained bulk crystals in HSE06, plus any spin–orbit shift from r²SCAN in VASP, lined up by the atoms' potentials in each slab's middle, and followed to the interface along any field there.", "check_against_measurements": {"summary": "The barriers were compared with published measurements on 249 pairs, whatever face was measured and with a pair's two barriers related by its measured gap, and were 0.45 eV off for electrons and 0.53 for holes (root mean square), with the largest misses on wide gaps. Their differences between two substrates under one metal beat predicting none, though for electrons only narrowly without the gaps of over 5 eV, but those between two metals on one substrate didn't: they were 0.44 eV off against 0.38, though 70% of those measured at 0.2 eV or more had the right sign. The works were compared with those of 62 pairs, mostly from liquid drops on ceramics or glass and then raised by 28% (the median by which the solid metals' calculated surface energies exceed their liquids' measured surface tensions), and were 0.76 J/m² too high on average, most of all on nitrides, SiC and diamond, and their differences were worse than predicting none (1.04 against 0.54 J/m²). The dipole is unchecked. Where two metals' barriers were calculated to differ by 0.65 eV or more, the measured difference was typically a third of that, so a ranking of metals is the calculation's, and may not hold in real contacts. The 25 electron barriers that were calculated at 0.6 eV or less, with 1.5 eV or more for holes, were 0.5 eV too low on average. About a fifth of the library was added after this comparison: most of its magnets, ordered alloys and semimetals, every crystal of over 24 atoms, and those with Pr, Nd or a noble gas. Eleven electron barriers with those metals, seven of them Cr's, were then 0.77 eV off, or 0.43 without Cr on BN, which was 2.2 eV too low. Three more were stopped unfinished.", "properties": {"electron barrier": {"bar": "missed, with an error in a change of substrate of 0.63 eV, against a bar of 0.40 and 1.31 for predicting no change", "least_change_taken_as_resolved": "0.65 eV"}, "hole barrier": {"bar": "missed, with an error in a change of substrate of 0.80 eV, against a bar of 0.40 and 1.71 for predicting no change", "least_change_taken_as_resolved": "0.8 eV"}}, "failed": {"a barrier's change between two metals on one substrate": "an error of 0.44 eV, against a bar of 0.40 and 0.38 for predicting no change", "work of separation": "an error in a change of 1.04 J/m², against a bar of 0.45 and 0.54 for predicting no change"}}, "known_limit": "Against measurements of liquid metals on crystals with a gap, this method's works of separation did worse than predicting no change. They are those of ideal, clean faces, and can be many times the measured ones, above all on diamond, SiC and nitrides. Our DFT code often warns that a k-mesh, which is shifted off Γ, lacks the crystal's symmetry. For 107 bulk crystals with that warning, the HSE06 gaps were within 0.1 eV of VASP's. Its effect on the slabs is untested.", "warnings": ["Nothing tests how far the two crystals would react in time, or whether this interface could be grown. Other faces, endings or oxygen contents can give very different values."], "substrate": {"formula": "BN", "space_group": "F-43m", "lattice_lengths_A": [3.611, 3.611, 3.611], "face": "(110)", "cells_in_the_ending": 1, "outer_planes_before_relaxing": "BN, BN at 1.3 Å, BN at 2.6 Å", "on_the_relaxed_bare_face": "each element's outermost atom lies at a depth of 0.0 Å for N and 0.2 Å for B", "hse06_gap_eV": 5.79, "r2scan_rvv10_gap_without_spin_orbit_coupling_eV": 4.96, "spin_orbit_coupling_included": false, "bare_ionisation_energy_eV": 7.95, "bare_electron_affinity_eV": 2.16}, "film": {"formula": "Ti9Se2", "space_group": "Pbam", "lattice_lengths_A": [6.796, 15.381, 3.469], "face": "(100)", "cells_in_the_ending": 1, "outer_planes_before_relaxing": "Ti, Ti₂ at 0.8 Å, Ti₂ at 1.2 Å, Ti₂ at 2.0 Å (the cut goes through a plane of Ti₂, and leaves it partly filled, with Ti)", "on_the_relaxed_bare_face": "each element's outermost atom lies at a depth of 0.0 Å for Ti and 2.4 Å for Se", "note": "The lattice lengths are the unstrained crystal's, and the bare levels the strained film's.", "bare_work_function_eV": 3.81}, "fit": "1 cell of Ti₉Se₂(100) on 6 of BN(110), with [001] along [001], in 55.3 Å² and 176 atoms; the film is strained by +4.1% and −0.4% in the plane and −2.0% along its normal", "values": {"electron_barrier_eV": 3.05, "hole_barrier_eV": 2.74, "work_of_separation_J_per_m2": 2.75, "shortest_distance_across_A": 1.98, "interface_dipole_eV": -1.4}, "standard_errors": {}, "definitions": {"electron_barrier_eV": "The substrate's conduction edge less the Fermi level.", "hole_barrier_eV": "The Fermi level less the substrate's valence edge.", "work_of_separation_J_per_m2": "The energy to part the interface into two relaxed slabs, with the film still strained.", "shortest_distance_across_A": "The shortest distance between an atom of the substrate and one of the film.", "interface_dipole_eV": "How far joining raises the film's levels against the substrate's, from where a common vacuum level puts them."}, "search": ["the learned potential PET-MAD, with D3's dispersion, relaxed 48 placings of 3 pairs of endings, and has a work of separation of 2.84 J/m² for this one", "BN ends, before relaxing and in one cell of its face, in BN, BN at 1.3 Å, BN at 2.6 Å", "Ti₉Se₂ ends, before relaxing and in one cell of its face, in Ti, Ti₂ at 0.8 Å, Ti₂ at 1.2 Å, Ti₂ at 2.0 Å (the cut goes through a plane of Ti₂, and leaves it partly filled, with Ti)"], "other_endings": ["in the same DFT with Ti₉Se₂ ending in Ti, Ti at 0.4 Å, Ti₂ at 1.2 Å, TiSe₂ at 1.9 Å (the cut goes through a plane of Ti₂, and leaves it partly filled, with Ti), which ranks 0.71 J/m² behind: electron barrier 2.54 eV, hole barrier 3.25 eV, dipole −1.35 eV and work of separation 2.03 J/m², with a bare work function of 3.35 eV for Ti₉Se₂ and Ti–N nearest across (its joined cell's furthest atom, of Ti, moved 0.65 Å)", "in the same DFT with Ti₉Se₂ ending in Ti, TiSe₂ at 0.7 Å, Ti₂ at 1.4 Å, Ti₂ at 2.2 Å (the cut goes through a plane of Ti₂, and leaves it partly filled, with Ti), which ranks 1.16 J/m² behind: electron barrier 2.71 eV, hole barrier 3.09 eV, dipole −1.00 eV and work of separation 1.57 J/m², with a bare work function of 3.87 eV for Ti₉Se₂ and Ti–N nearest across (its joined cell's furthest atom, of Ti, moved 0.74 Å)"], "bonding": "shortest distance across 1.98 Å (Ti–N, the film's atom first); contacts within 1.17 times their covalent radii and 0.7 Å of both atoms' shortest: Ti–N 16.3 per nm² at 1.98–2.50 Å, Ti–B 23.5 per nm² at 2.13–2.59 Å", "structure": {"cell_A": [[0.0, 3.611, 0.0], [-15.318, 0.0, 0.0], [0.0, 0.0, 40.32]], "symbols": "B N B N B N B N B N B N B N B N B N B N B N B N B N B N B N B N B N B N B N B N B N B N B N B N B N B N B N B N B N B N B N B N B N B N B N B N B N B N B N B N B N B N B N B N B N B N B N B N B N B N B N B N B N B N B N B N B N B N B N B N B N B N B N B N B N B N Ti Se Ti Se Ti Ti Ti Ti Ti Ti Ti Ti Se Ti Se Ti Ti Ti Ti Ti Ti Ti Ti Se Ti Se Ti Ti Ti Ti Ti Ti Ti Ti Se Ti Se Ti Ti Ti Ti Ti Ti Ti", "substrate_atoms": 132, "positions_from_the_learned_potential_A": [[-12.77, 3.42, 7.1], [-11.49, 2.76, 6.88], [-11.49, 1.8, 8.11], [-12.77, 0.92, 8.12], [-12.76, 3.61, 9.45], [-11.49, 2.71, 9.43], [-11.49, 1.81, 10.7], [-12.77, 0.9, 10.7], [-12.77, 3.61, 11.98], [-11.49, 2.71, 11.98], [-11.49, 1.81, 13.25], [-12.77, 0.9, 13.25], [-12.77, 0.0, 14.53], [-11.49, 2.71, 14.53], [-11.49, 1.81, 15.81], [-12.77, 0.9, 15.81], [-12.78, 3.61, 17.07], [-11.5, 2.71, 17.06], [-11.5, 1.78, 18.32], [-12.78, 0.91, 18.35], [-12.75, 3.54, 19.56], [-11.49, 2.7, 19.52], [-10.21, 3.42, 7.1], [-8.94, 2.76, 6.88], [-8.94, 1.8, 8.11], [-10.21, 0.92, 8.12], [-10.21, 3.61, 9.45], [-8.94, 2.71, 9.43], [-8.94, 1.81, 10.7], [-10.21, 0.9, 10.7], [-10.21, 3.61, 11.98], [-8.94, 2.71, 11.98], [-8.94, 1.81, 13.25], [-10.21, 0.9, 13.25], [-10.21, 0.0, 14.53], [-8.94, 2.71, 14.53], [-8.94, 1.81, 15.81], [-10.21, 0.9, 15.81], [-10.22, 3.61, 17.04], [-8.93, 2.71, 17.06], [-8.93, 1.81, 18.29], [-10.21, 0.92, 18.31], [-10.24, 3.52, 19.46], [-8.94, 2.74, 19.57], [-7.66, 3.42, 7.1], [-6.38, 2.76, 6.88], [-6.38, 1.8, 8.11], [-7.66, 0.92, 8.12], [-7.66, 3.61, 9.45], [-6.38, 2.71, 9.43], [-6.38, 1.81, 10.7], [-7.66, 0.9, 10.7], [-7.66, 3.61, 11.98], [-6.38, 2.71, 11.98], [-6.38, 1.81, 13.25], [-7.66, 0.9, 13.25], [-7.66, 0.0, 14.53], [-6.38, 2.71, 14.53], [-6.38, 1.81, 15.81], [-7.66, 0.9, 15.81], [-7.65, 0.0, 17.06], [-6.38, 2.71, 17.08], [-6.38, 1.81, 18.35], [-7.65, 0.92, 18.33], [-7.64, 3.55, 19.57], [-6.38, 2.71, 19.68], [-5.11, 3.42, 7.1], [-3.83, 2.76, 6.88], [-3.83, 1.8, 8.11], [-5.11, 0.92, 8.12], [-5.11, 3.61, 9.45], [-3.83, 2.71, 9.43], [-3.83, 1.81, 10.7], [-5.11, 0.9, 10.7], [-5.11, 3.61, 11.98], [-3.83, 2.71, 11.98], [-3.83, 1.81, 13.25], [-5.11, 0.9, 13.25], [-5.11, 0.0, 14.53], [-3.83, 2.71, 14.53], [-3.83, 1.81, 15.81], [-5.11, 0.9, 15.81], [-5.1, 0.0, 17.07], [-3.83, 2.71, 17.08], [-3.83, 1.79, 18.36], [-5.11, 0.92, 18.35], [-5.11, 3.55, 19.56], [-3.84, 2.73, 19.57], [-2.55, 3.42, 7.1], [-1.28, 2.76, 6.88], [-1.28, 1.8, 8.11], [-2.55, 0.92, 8.12], [-2.55, 3.61, 9.45], [-1.28, 2.71, 9.43], [-1.28, 1.81, 10.7], [-2.55, 0.9, 10.7], [-2.55, 3.61, 11.98], [-1.28, 2.71, 11.98], [-1.28, 1.81, 13.25], [-2.55, 0.9, 13.25], [-2.55, 0.0, 14.53], [-1.28, 2.71, 14.53], [-1.28, 1.81, 15.81], [-2.55, 0.9, 15.81], [-2.55, 0.0, 17.08], [-1.27, 2.71, 17.11], [-1.27, 1.8, 18.4], [-2.55, 0.92, 18.37], [-2.56, 3.55, 19.58], [-1.29, 2.71, 19.74], [-0.0, 3.42, 7.1], [-14.04, 2.76, 6.88], [-14.04, 1.8, 8.11], [-0.0, 0.92, 8.12], [-15.32, 3.61, 9.45], [-14.04, 2.71, 9.43], [-14.04, 1.81, 10.7], [-15.32, 0.9, 10.7], [0.0, 3.61, 11.98], [-14.04, 2.71, 11.98], [-14.04, 1.81, 13.25], [-15.32, 0.9, 13.25], [-15.32, 0.0, 14.53], [-14.04, 2.71, 14.53], [-14.04, 1.81, 15.81], [0.0, 0.9, 15.81], [-0.0, 0.0, 17.09], [-14.05, 2.71, 17.11], [-14.05, 1.8, 18.39], [-0.0, 0.91, 18.4], [-0.0, 3.53, 19.66], [-14.03, 2.7, 19.74], [-1.0, 2.93, 33.44], [-7.62, 2.92, 32.8], [-2.91, 1.12, 32.68], [-13.81, 2.93, 32.92], [-5.12, 2.93, 32.2], [-12.0, 1.12, 32.31], [-15.21, 1.12, 31.52], [-9.85, 2.92, 31.53], [-2.22, 2.93, 30.99], [-7.53, 1.12, 30.93], [-4.33, 1.12, 30.31], [-12.8, 2.93, 30.39], [-6.08, 2.93, 29.66], [-10.71, 1.11, 29.76], [-15.29, 2.93, 29.54], [-8.62, 2.91, 28.94], [-1.78, 1.12, 28.95], [-13.88, 1.13, 28.23], [-3.85, 2.94, 28.16], [-11.51, 2.93, 27.81], [-6.22, 1.13, 27.75], [-9.45, 1.08, 27.02], [-0.89, 2.9, 27.0], [-7.66, 2.92, 26.4], [-3.02, 1.12, 26.32], [-13.69, 2.92, 26.24], [-5.09, 2.93, 25.64], [-11.96, 1.11, 25.74], [-15.17, 1.07, 24.83], [-9.9, 2.93, 25.06], [-2.16, 2.92, 24.28], [-7.39, 1.11, 24.51], [-4.15, 1.15, 23.63], [-12.89, 2.9, 23.73], [-5.97, 2.92, 23.14], [-10.72, 1.19, 23.32], [-15.32, 2.82, 22.8], [-8.52, 2.95, 22.71], [-1.44, 0.94, 21.43], [-13.87, 0.97, 21.38], [-3.85, 3.15, 21.48], [-11.41, 3.14, 21.44], [-6.35, 1.07, 21.27], [-9.15, 1.19, 20.89]], "relaxed_positions_A": [[-12.77, 3.42, 7.1], [-11.49, 2.76, 6.88], [-11.49, 1.8, 8.11], [-12.77, 0.92, 8.12], [-12.76, 3.61, 9.45], [-11.49, 2.71, 9.43], [-11.49, 1.81, 10.7], [-12.77, 0.9, 10.7], [-12.77, 3.61, 11.98], [-11.49, 2.71, 11.98], [-11.49, 1.81, 13.25], [-12.77, 0.9, 13.25], [-12.77, 0.0, 14.53], [-11.49, 2.71, 14.53], [-11.49, 1.81, 15.81], [-12.77, 0.9, 15.81], [-12.78, 3.61, 17.08], [-11.5, 2.7, 17.06], [-11.51, 1.78, 18.34], [-12.78, 0.9, 18.36], [-12.74, 3.54, 19.59], [-11.48, 2.69, 19.53], [-10.21, 3.42, 7.1], [-8.94, 2.76, 6.88], [-8.94, 1.8, 8.11], [-10.21, 0.92, 8.12], [-10.21, 3.61, 9.45], [-8.94, 2.71, 9.43], [-8.94, 1.81, 10.7], [-10.21, 0.9, 10.7], [-10.21, 3.61, 11.98], [-8.94, 2.71, 11.98], [-8.94, 1.81, 13.25], [-10.21, 0.9, 13.25], [-10.21, 0.0, 14.53], [-8.94, 2.71, 14.53], [-8.94, 1.81, 15.81], [-10.21, 0.9, 15.81], [-10.22, 3.6, 17.05], [-8.93, 2.71, 17.06], [-8.93, 1.8, 18.31], [-10.22, 0.91, 18.31], [-10.26, 3.51, 19.47], [-8.94, 2.77, 19.57], [-7.66, 3.42, 7.1], [-6.38, 2.76, 6.88], [-6.38, 1.8, 8.11], [-7.66, 0.92, 8.12], [-7.66, 3.61, 9.45], [-6.38, 2.71, 9.43], [-6.38, 1.81, 10.7], [-7.66, 0.9, 10.7], [-7.66, 3.61, 11.98], [-6.38, 2.71, 11.98], [-6.38, 1.81, 13.25], [-7.66, 0.9, 13.25], [-7.66, 0.0, 14.53], [-6.38, 2.71, 14.53], [-6.38, 1.81, 15.81], [-7.66, 0.9, 15.81], [-7.65, -0.0, 17.07], [-6.37, 2.71, 17.07], [-6.38, 1.8, 18.35], [-7.65, 0.91, 18.35], [-7.62, 3.53, 19.6], [-6.38, 2.68, 19.63], [-5.11, 3.42, 7.1], [-3.83, 2.76, 6.88], [-3.83, 1.8, 8.11], [-5.11, 0.92, 8.12], [-5.11, 3.61, 9.45], [-3.83, 2.71, 9.43], [-3.83, 1.81, 10.7], [-5.11, 0.9, 10.7], [-5.11, 3.61, 11.98], [-3.83, 2.71, 11.98], [-3.83, 1.81, 13.25], [-5.11, 0.9, 13.25], [-5.11, 0.0, 14.53], [-3.83, 2.71, 14.53], [-3.83, 1.81, 15.81], [-5.11, 0.9, 15.81], [-5.1, 0.01, 17.09], [-3.82, 2.71, 17.08], [-3.83, 1.79, 18.38], [-5.11, 0.91, 18.37], [-5.11, 3.54, 19.61], [-3.84, 2.72, 19.6], [-2.55, 3.42, 7.1], [-1.28, 2.76, 6.88], [-1.28, 1.8, 8.11], [-2.55, 0.92, 8.12], [-2.55, 3.61, 9.45], [-1.28, 2.71, 9.43], [-1.28, 1.81, 10.7], [-2.55, 0.9, 10.7], [-2.55, 3.61, 11.98], [-1.28, 2.71, 11.98], [-1.28, 1.81, 13.25], [-2.55, 0.9, 13.25], [-2.55, 0.0, 14.53], [-1.28, 2.71, 14.53], [-1.28, 1.81, 15.81], [-2.55, 0.9, 15.81], [-2.55, 0.0, 17.1], [-1.27, 2.71, 17.12], [-1.27, 1.8, 18.42], [-2.54, 0.92, 18.39], [-2.57, 3.56, 19.61], [-1.27, 2.73, 19.77], [-0.0, 3.42, 7.1], [-14.04, 2.76, 6.88], [-14.04, 1.8, 8.11], [-0.0, 0.92, 8.12], [-15.32, 3.61, 9.45], [-14.04, 2.71, 9.43], [-14.04, 1.81, 10.7], [-15.32, 0.9, 10.7], [0.0, 3.61, 11.98], [-14.04, 2.71, 11.98], [-14.04, 1.81, 13.25], [-15.32, 0.9, 13.25], [-15.32, 0.0, 14.53], [-14.04, 2.71, 14.53], [-14.04, 1.81, 15.81], [0.0, 0.9, 15.81], [0.0, 0.0, 17.1], [-14.05, 2.71, 17.1], [-14.04, 1.8, 18.4], [0.0, 0.91, 18.41], [0.02, 3.51, 19.65], [-14.02, 2.71, 19.74], [-0.91, 2.95, 33.5], [-7.54, 2.95, 32.87], [-2.82, 1.14, 32.74], [-13.72, 2.96, 32.98], [-5.04, 2.95, 32.26], [-11.91, 1.15, 32.38], [-15.12, 1.15, 31.59], [-9.77, 2.95, 31.59], [-2.13, 2.95, 31.05], [-7.44, 1.15, 30.99], [-4.24, 1.15, 30.37], [-12.71, 2.95, 30.45], [-5.99, 2.96, 29.72], [-10.62, 1.14, 29.82], [-15.2, 2.96, 29.6], [-8.53, 2.94, 29.01], [-1.69, 1.15, 29.02], [-13.79, 1.15, 28.3], [-3.76, 2.96, 28.23], [-11.42, 2.96, 27.88], [-6.13, 1.15, 27.81], [-9.36, 1.11, 27.08], [-0.8, 2.93, 27.07], [-7.57, 2.94, 26.47], [-2.93, 1.14, 26.39], [-13.61, 2.94, 26.3], [-5.01, 2.96, 25.73], [-11.82, 1.13, 25.75], [-15.09, 1.09, 24.88], [-9.76, 2.95, 25.02], [-2.08, 2.94, 24.35], [-7.3, 1.16, 24.56], [-4.06, 1.19, 23.73], [-12.78, 2.86, 23.76], [-5.86, 3.0, 23.21], [-10.41, 1.25, 23.22], [-15.24, 2.81, 22.82], [-8.39, 2.98, 22.68], [-1.41, 0.93, 21.44], [-13.79, 0.94, 21.41], [-3.79, 3.13, 21.54], [-11.37, 3.16, 21.46], [-6.22, 1.24, 21.27], [-9.16, 1.16, 20.8]], "largest_force_eV_per_A": 0.241}, "run_times": ["structure search with the learned potential PET-MAD and D3 (176 atoms): 779 s on 16 vCPUs (AMD EPYC).", "r²SCAN+rVV10 potentials and edges of a bulk crystal in our DFT code (2 atoms): 5 s on 16 vCPUs (AMD EPYC).", "HSE06 band edges of a bulk crystal in our DFT code (2 atoms): 6 s on 16 vCPUs (AMD EPYC).", "r²SCAN+rVV10 relaxation of a slab in our DFT code, 7 runs (44 to 176 atoms): 156 to 2,636 s each on 16 vCPUs (AMD EPYC, Intel Xeon).", "r²SCAN+rVV10 single point of a slab in our DFT code, 7 runs (44 to 176 atoms): 102 to 331 s each on 16 vCPUs (Intel Xeon)."]}